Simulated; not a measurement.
{"subject": "Segregation of Br to the Σ3 (111)[1-10] symmetric tilt boundary of Cu (fcc)", "series": ["Guests at the Σ3 (111)[1-10] symmetric tilt boundary of Cu (fcc), in which the guest changes", "Br at the grain boundaries of Cu (fcc), in which the boundary changes", "Br at the Σ3 (111)[1-10] symmetric tilt boundary of fcc metals, in which the host changes"], "method": "Plane-wave PAW r²SCAN, at a cutoff of 450 eV, with no spin–orbit coupling, zero-point energy or entropy. The periodic cell has 144 sites and one guest for every 0.66 nm² of the boundary, 8.8 Å from its images. Its size is fixed, and its second boundary, whose atoms are held, is 12.4 Å away. The learned potential PET-MAD proposed forms at the boundary from 15 starts. r²SCAN relaxed 2 of those forms, mostly the likeliest to be lowest. The perfect crystal, in a cell of 108 sites, was searched likewise. The starts had the guest both on sites and in holes, and an atom that it replaces goes to the perfect crystal. A guest beside a vacancy wasn't tried, and a large one may lie lower there. Relaxations ran to 0.015 eV/Å, looser than the program's default, on 6 k-points with a Gaussian smearing of 0.25 eV. Each energy is a single point on 35 k-points, at a smearing of 0.15 eV, with a search for lower electronic states, extrapolated to no smearing. In those the program solves a few k-points and interpolates to the rest, which isn't its default, and the search's trials take a coarser mesh. The other cells' meshes are about as dense. The other methods are such single points on r²SCAN's lowest structures, scaled to their own volume of Cu: PBEsol (360 eV, lengths × 0.9964) and RPBE (360 eV, lengths × 1.0269). Neighbours are an element's atoms up to 1.25 times as far as its nearest. A segregation energy is a form's energy less that of the guest's lowest form in the perfect crystal, so a negative one means that the boundary binds it. Whether the guest would dissolve or precipitate isn't tested.", "known_errors": "In our tests on 14 cases in metals, twice the area moved the lowest segregation energy by 0.04 eV on average (6% of the mean size, and at most 0.20 eV), and the change in the work of separation by 0.05 eV on average (5% of the mean size, and at most 0.39 eV). Harder searches on other potentials found a form over 0.05 eV lower, in the bulk or at the boundary, in none of 40 random cases, and on the faces in 1 of 40.", "lab_check": "This sort missed its lab check, of segregation energies in metals. Differences between guests' enthalpies in one metal were off by 0.43 eV, or 139% of their measured size. The median of three of our higher-energy boundaries stood for a polycrystal. Ours is the lowest site's energy at 0 K, while a measurement is made hot, and averages over many sites.", "clean_boundary": {"method": "r²SCAN", "crystal": "fcc", "sigma": 3, "disorientation_deg": 60.0, "energy_J_m2": 0.024, "excess_volume_A": -0.0, "work_of_separation_J_m2": 3.15, "roomiest_hole_radius_A": 1.79, "roomiest_hole_radius_in_the_bulk_A": 1.79, "repeat_in_coincidence_cells": 1, "found_by": "A search of 3,379 trials on interatomic potentials, ranked by the learned PET-MAD, varied the grains' slide, the boundary's number of atoms and its repeat, at the crystal's composition. r²SCAN relaxed the lowest candidates, and this is the lowest of those that ended soundly, or the simplest that ties with it."}, "in_the_perfect_crystal": [{"form": "in place of Cu", "r²SCAN": {"site_without_the_guest": {"neighbours": "12 Cu at a mean 2.53 Å", "Voronoi_volume_A3": 11.4}, "guest_to_neighbours_A": {"Cu": [2.64, 2.64, 2.64, 2.64, 2.64, 2.64, 2.64, 2.64, 2.64, 2.64, 2.64, 2.64]}, "guest_Voronoi_volume_A3": 13.0, "largest_move_of_the_host_A": 0.11, "guest_Bader_charge_e": -0.46}}], "at_the_boundary": [{"form": "in place of Cu, 2.1 Å from the plane", "such_places_per_nm2": 36.13, "r²SCAN": {"site_without_the_guest": {"neighbours": "12 Cu at a mean 2.53 Å", "Voronoi_volume_A3": 11.4}, "guest_to_neighbours_A": {"Cu": [2.62, 2.62, 2.62, 2.62, 2.62, 2.62, 2.64, 2.64, 2.64, 2.66, 2.66, 2.66]}, "guest_Voronoi_volume_A3": 12.9, "largest_move_of_the_host_A": 0.13, "guest_Bader_charge_e": -0.45, "segregation_energy_eV": 0.01}}, {"form": "in place of Cu, on the plane", "such_places_per_nm2": 18.06, "r²SCAN": {"site_without_the_guest": {"neighbours": "12 Cu at a mean 2.53 Å", "Voronoi_volume_A3": 11.4}, "guest_to_neighbours_A": {"Cu": [2.62, 2.62, 2.62, 2.62, 2.62, 2.62, 2.64, 2.64, 2.65, 2.65, 2.65, 2.65]}, "guest_Voronoi_volume_A3": 12.9, "largest_move_of_the_host_A": 0.13, "guest_Bader_charge_e": -0.45, "segregation_energy_eV": 0.03}}], "lowest_form": {"segregation_energy_eV": {"r²SCAN": 0.01, "PBEsol": 0.0, "RPBE": 0.02}, "agreement": "In r²SCAN, PBEsol and RPBE the value is within 0.05 eV of zero."}, "cohesion": {"method": "The cell is parted at the weakest cut that was found for the clean boundary (others may be as weak) by 13 Å of vacuum, with a dipole correction, and relaxed. The change in the work of separation is the guest's energy on the faces less that in its lowest form at the boundary (Rice and Wang's measure), so a positive one strengthens it and a negative one embrittles it. This is ideal brittle parting, with no plasticity, and it matters only as far as the guest gathers there. r²SCAN relaxed 4 of the potential's forms on the faces.", "lab_check": "This sort passed its lab check, of the sign of a guest's effect on cohesion in metals. Most of those measurements are loose, and the size of the change is unchecked.", "with_the_guest_in_its_lowest_form_on_or_just_under_either_face": {"form": "added, 2.1 Å beyond the outermost plane of a face", "r²SCAN": {"guest_to_neighbours_A": {"Cu": [2.5, 2.5, 2.5]}, "largest_move_of_the_host_A": 0.08, "guest_Bader_charge_e": -0.45, "change_in_work_function_eV": 0.02, "segregation_energy_eV": -4.23}, "change_in_work_of_separation_eV_per_guest": {"r²SCAN": -4.24, "PBEsol": -3.84, "RPBE": -3.72}, "at_this_coverage": {"r²SCAN": {"J_m2": -1.02, "percent_of_the_clean_work": -32.5}}, "agreement": "The methods agree on the sign. In r²SCAN, PBEsol and RPBE it lowers the work of separation of the boundary. They span 0.52 eV, or 12% of the largest."}, "with_the_guest_left_where_that_cut_finds_it": {"form": "1.7 Å beyond the outermost plane of a face, with one Cu site left empty 2.0 Å away", "r²SCAN": {"site_without_the_guest": {"neighbours": "9 Cu at a mean 2.52 Å"}, "guest_off_that_site_A": 1.98, "guest_to_neighbours_A": {"Cu": [2.43, 2.43]}, "largest_move_of_the_host_A": 0.06, "guest_Bader_charge_e": -0.48, "change_in_work_function_eV": 0.08, "segregation_energy_eV": -3.54}, "change_in_work_of_separation_eV_per_guest": {"r²SCAN": -3.55, "PBEsol": -3.07, "RPBE": -3.14}, "at_this_coverage": {"r²SCAN": {"J_m2": -0.86, "percent_of_the_clean_work": -27.2}}, "agreement": "The methods agree on the sign. In r²SCAN, PBEsol and RPBE it lowers the work of this parting, which isn't the easiest. They span 0.48 eV, or 14% of the largest."}}, "structure": {"about": "The lowest form at the boundary, relaxed in r²SCAN, in Å, from the guest outwards. The boundary is normal to z.", "cell": [[7.585, -4.379, 0.0], [7.585, 4.379, 0.0], [0.0, 0.0, 24.772]], "atoms": "Br 0.00 0.00 0.00; Cu 1.31 2.27 -0.02; Cu -1.31 -2.27 -0.02; Cu 2.62 0.00 -0.02; Cu 1.31 -2.27 -0.02; Cu -1.31 2.27 -0.02; Cu -2.62 0.00 -0.02; Cu 0.00 1.52 2.16; Cu -1.32 -0.76 2.16; Cu 1.31 -0.76 2.16; Cu 1.31 0.76 -2.18; Cu 0.00 -1.52 -2.18; Cu -1.31 0.76 -2.18; Cu 2.54 1.46 2.08; Cu 0.00 -2.93 2.08; Cu -2.54 1.47 2.08; Cu 0.00 2.93 -2.10; Cu -2.53 -1.46 -2.10; Cu 2.54 -1.46 -2.10; Cu 0.00 0.00 4.15; Cu 3.79 -2.19 -0.02; Cu 0.00 4.38 -0.02; Cu -3.79 -2.19 -0.02; Cu 3.80 -0.73 2.07; Cu -3.80 -0.73 2.07; Cu -3.80 0.73 -2.10; Cu 3.80 0.73 -2.10; Cu 0.00 1.46 -4.18; Cu -1.26 -0.73 -4.18; Cu 1.27 -0.73 -4.18; Cu 1.28 2.19 4.15; Cu -1.28 2.19 4.16; Cu -2.53 0.01 4.16; Cu -1.26 -2.21 4.15; Cu 2.54 0.01 4.15; Cu 1.26 -2.21 4.15; Cu 5.06 0.00 -0.02; Cu -5.06 0.00 -0.02; Cu -2.54 1.47 -4.19; Cu 2.55 1.47 -4.19; Cu 0.00 -2.94 -4.19; Cu 5.05 1.45 2.07; Cu -5.06 1.45 2.07; Cu -5.05 -1.46 -2.10; Cu 5.05 -1.46 -2.10; Cu -1.26 3.64 -4.17; Cu -3.79 -0.73 -4.17; Cu 1.27 3.64 -4.17; Cu -2.52 -2.92 -4.17; Cu 3.80 -0.73 -4.17; Cu 0.00 4.37 4.15; Cu -3.78 -2.18 4.15; Cu 3.78 -2.19 4.15; Cu 0.01 -0.01 -6.24; Cu -1.26 0.72 6.21; Cu 1.27 0.73 6.21; Cu 0.01 -1.47 6.21; Cu -5.05 0.00 4.14; Cu 5.06 0.00 4.14; Cu 6.31 -0.72 2.07; Cu -6.32 -0.72 2.07; Cu -6.32 0.72 -2.10; Cu 6.32 0.72 -2.10; Cu -5.06 1.46 -4.17; Cu -1.26 2.18 -6.23; Cu -2.52 0.00 -6.23; Cu 1.28 2.18 -6.23; Cu -1.25 -2.20 -6.23; Cu 2.54 0.00 -6.23; Cu 1.27 -2.20 -6.23; Cu 0.01 2.91 6.20; Cu -2.52 -1.46 6.20; Cu 2.53 -1.46 6.20; Cu -2.52 2.92 6.20; Cu -3.79 0.73 6.20; Cu 3.80 0.73 6.20; Cu 0.01 4.37 -6.23; Cu -3.78 -2.19 -6.23; Cu -3.79 2.19 -6.23; Cu -5.05 -0.01 -6.23; Cu 5.07 -0.01 -6.23; Cu -5.05 -1.46 6.20; Cu 0.01 1.45 8.26; Cu -1.25 -0.74 8.26; Cu 1.27 -0.74 8.26; Cu -1.25 0.72 -8.29; Cu 1.28 0.72 -8.29; Cu 0.01 -1.47 -8.29; Cu -2.52 1.45 8.26; Cu 2.54 1.46 8.26; Cu 0.01 -2.93 8.26; Cu 0.01 2.91 -8.29; Cu -2.51 -1.47 -8.29; Cu 2.54 -1.47 -8.29; Cu -6.32 0.72 6.20; Cu 6.33 0.72 6.20; Cu -1.26 3.64 8.26; Cu -3.78 -0.74 8.26; Cu 1.27 3.64 8.26; Cu -2.52 -2.92 8.26; Cu 3.80 -0.73 8.26; Cu -2.52 2.91 -8.28; Cu -3.78 0.72 -8.28; Cu 2.54 2.91 -8.28; Cu 3.81 0.72 -8.28; Cu -5.05 1.45 8.26; Cu 0.01 -0.01 10.32; Cu -6.31 0.72 -8.28; Cu 0.02 1.45 -10.34; Cu -1.25 -0.74 -10.34; Cu 1.28 -0.74 -10.34; Cu 6.34 0.72 -8.28; Cu -1.25 2.18 10.31; Cu -2.52 -0.01 10.31; Cu 1.27 2.18 10.31; Cu -1.26 -2.20 10.31; Cu 2.54 -0.01 10.32; Cu 1.27 -2.20 10.32; Cu -2.51 1.45 -10.34; Cu 2.55 1.45 -10.34; Cu 0.02 -2.93 -10.34; Cu -1.25 3.64 -10.34; Cu -3.77 -0.74 -10.34; Cu 1.28 3.64 -10.34; Cu 3.81 -0.74 -10.34; Cu -3.78 2.18 10.32; Cu 0.01 4.37 10.32; Cu -3.78 -2.20 10.32; Cu -5.05 -0.01 10.31; Cu 5.07 0.00 10.31; Cu -5.04 1.45 -10.34; Cu 5.08 1.45 -10.34; Cu -1.25 0.72 12.37; Cu 0.01 -1.47 12.37; Cu 1.28 0.72 12.37; Cu 0.01 2.91 12.37; Cu -2.51 -1.47 12.37; Cu 2.54 -1.47 12.37; Cu -2.51 2.91 12.37; Cu -3.78 0.72 12.37; Cu 2.54 2.91 12.37; Cu 3.81 0.72 12.37; Cu -6.31 0.72 12.37; Cu 6.33 0.72 12.37"}, "run_times": ["relaxations with the learned potential PET-MAD, which propose the guest's sites, 3 runs (108 to 144 atoms): 74 to 175 s each on 16 vCPUs (AMD EPYC, Intel Xeon).", "r²SCAN relaxation, 8 runs (108 to 144 atoms): 82 to 883 s each on 8 vCPUs (AMD EPYC, Intel Xeon).", "r²SCAN single point, with a search for lower electronic states, in the DFT code, 3 runs (108 to 144 atoms): 354 to 921 s each on 16 vCPUs (AMD EPYC).", "r²SCAN single point, with a search for lower electronic states, in the DFT code (108 atoms): 31 s on one H200.", "PBEsol stresses of the perfect crystal, for its lattice, in the DFT code (1 atoms): 4 s on 16 vCPUs (AMD EPYC).", "PBEsol single point, with a search for lower electronic states, in the DFT code, 2 runs (108 atoms): 319 to 422 s each on 8 vCPUs (AMD EPYC).", "RPBE stresses of the perfect crystal, for its lattice, in the DFT code (1 atoms): 5 s on 16 vCPUs (AMD EPYC).", "RPBE single point, with a search for lower electronic states, in the DFT code, 2 runs (108 atoms): 466 to 794 s each on 8 vCPUs (AMD EPYC, Intel Xeon).", "r²SCAN single point, with a search for lower electronic states, in the DFT code, 5 runs (144 to 145 atoms): 45 to 68 s each on one H100.", "PBEsol single point, with a search for lower electronic states, in the DFT code, 2 runs (144 atoms): 351 to 504 s each on 16 vCPUs (AMD EPYC).", "RPBE single point, with a search for lower electronic states, in the DFT code, 2 runs (144 atoms): 362 to 1,222 s each on 16 vCPUs (AMD EPYC, Intel Xeon).", "r²SCAN relaxation, 5 runs (144 to 145 atoms): 144 to 588 s each on 16 vCPUs (AMD EPYC, Intel Xeon).", "r²SCAN relaxation (144 atoms): 13 s on one H100.", "PBEsol single point, with a search for lower electronic states, in the DFT code, 2 runs (144 to 145 atoms): 29 to 32 s each on one H100.", "PBEsol single point, with a search for lower electronic states, in the DFT code (144 atoms): 35 s on one H200.", "RPBE single point, with a search for lower electronic states, in the DFT code, 2 runs (144 to 145 atoms): 33 s each on one H100.", "RPBE single point, with a search for lower electronic states, in the DFT code (144 atoms): 42 s on one H200."]}